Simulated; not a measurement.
{"property": "ideal tensile strength", "host": "Ge3N4", "host_structure": "β-Si3N4-type", "load": "tension along [1 0 -1 0]", "series": ["Ideal strengths of β-Si3N4-type Ge3N4", "The ideal strength of β-Si3N4-type crystals in tension along [1 0 -1 0]"], "definition": "The crystal is stretched along [1 0 -1 0], which is z, with its atoms and the other five stresses relaxed. The x axis is along [0 0 0 1]. The ideal strength is the first peak of the true stress against the engineering strain, along a path that keeps the cell's periodicity and the symmetry that the load leaves. It is an upper bound for a crystal with no defects, and real ones usually fail far below it.", "method": "r²SCAN, PBEsol and RPBE each relaxed the crystal and followed its own path, in VASP 6.6.1 (a patched build), in a cell of 14 atoms with 120 k-points and Gaussian smearing of 0.07 eV. All values are from plane waves to 600 eV and the PAW datasets Ge_d_GW and N_GW_new. Stresses were corrected for the basis's Pulay stress. An optimiser of ours relaxed whatever the load's symmetry leaves free, until what was left should change the stress by about 1% or 0.02 GPa, though a point, even the peak, can be some 6% high where the crystal is about to give way. The highest point was then nudged, within that symmetry, and relaxed again more tightly. A fall of under 2% or 0.03 GPa isn't counted as a peak. The peak is the highest calculated point, so its strain can be off by half a step, and its stress can be about 2% low. HSE06 is a single point at r²SCAN's peak, on 20 k-points. Its stress is the slope of its energy along that path, with r²SCAN's change to the finer mesh added, so it only estimates its own peak. The runs had no spin, and at the highest stress a start from parallel moments found no lower state. r²SCAN's path was tested near its highest stress, and further back if it was unstable there. The test took the phonons by finite displacements (Phonopy), at the 2 wavevectors of a supercell of 28 atoms with 20 k-points, and long waves in every direction from the elastic constants under that stress. It misses instabilities at other wavevectors, and any that has healed by that strain. Wavevectors are in the conventional cell's reciprocal vectors. Gaps are those on the k-mesh. There is no spin–orbit coupling, zero-point motion or temperature.", "known_errors": "On the cases calculated so far, the main method missed its check against published measurements, most of them taken from abstracts or at second hand: the limit in tension should be at least the strength of the best whiskers, nanowires and sheets, and was 2.4 times that at the median of 31 axes. But it was over 10% below in 5, mostly fcc metals along [1 1 0], whose measurements are themselves doubtful. Over all, the order was right in 84% of the pairs whose measurements differ by over 30%. In a sample of cases, a finer k-mesh with less smearing moved most peaks by under 1%, but several metals' by up to 7%. Where a curve pauses, the mesh can also decide whether that pause counts as the first peak, and so change the value severalfold. Single points in a second code, our DFT code, on the same structures gave most peak stresses within 2%, and all over 1 GPa within 6%. Where PBEsol's peak was estimated in the same way as HSE06's, as a test, it missed that functional's own by 1% at the median, but by over 10% in a few cases.", "peak_stress_GPa": {"r2SCAN": 43.3, "PBEsol": 35.9, "RPBE": 34.1, "HSE06": 47.4}, "agreement": "The methods span 13.3 GPa, or 33% of their mean size.", "strain_at_the_peak_percent": {"r2SCAN": 22.5, "PBEsol": 17.5, "RPBE": 21.2}, "how_the_path_ends": {"r2SCAN": "The stress falls steeply or the crystal gives way between the peak and a strain of 23.1%.", "PBEsol": "The stress drops by a few per cent between the peak and a strain of 18.8%, and then begins to rise again.", "RPBE": "The stress passes through a smooth peak."}, "earlier_instability": "In r²SCAN no tested phonon or long wave is clearly unstable at a strain of 20.0%, where the stress is 96% of its highest.", "peak_stress_over_modulus_under_this_load_r2SCAN": 0.211, "unstrained_crystal": {"space_group": "P6_3/m (176)", "conventional_cell_to_which_the_indices_refer": {"r2SCAN": {"a_ang": 8.057, "c_ang": 3.087, "gamma": 120.0}, "PBEsol": {"a_ang": 8.053, "c_ang": 3.083, "gamma": 120.0}, "RPBE": {"a_ang": 8.175, "c_ang": 3.131, "gamma": 120.0}}, "modulus_under_this_load_from_the_elastic_constants_r2SCAN_GPa": 205, "the_same_from_a_parabola_through_the_path's_first_three_points_r2SCAN_GPa": 185, "structure_r2SCAN": {"cell_ang": [[0.0, 4.029, 6.978], [0.0, -8.057, 0.0], [3.087, 0.0, 0.0]], "atoms_ang": ["Ge 0.772 -5.469 1.188", "Ge 0.772 -2.323 1.647", "Ge 0.772 -4.294 4.143", "Ge 2.316 1.441 5.790", "Ge 2.316 -1.706 5.331", "Ge 2.316 0.265 2.835", "N 0.772 1.114 2.305", "N 0.772 1.475 6.790", "N 0.772 -2.590 4.860", "N 2.316 -5.143 4.673", "N 2.316 -5.504 0.188", "N 2.316 -1.439 2.118", "N 0.772 -4.029 2.326", "N 2.316 0.000 4.652"]}}, "path_r2SCAN": {"columns": ["strain_percent", "stress_GPa", "energy_meV_per_atom", "volume_change_percent", "strain_along_x_percent", "strain_along_y_percent", "the_Ge–N_bond_that_stretches_most_ang", "gap_eV"], "rows": ["0.0 | 0.0 | 0.0 | 0.0 | 0.0 | 0.0 | 1.849 | 2.56", "1.0 | 2.03 | 0.7 | 0.4 | -0.1 | -0.5 | 1.854 | 2.49", "2.5 | 5.74 | 5.2 | 1.1 | -0.3 | -1.1 | 1.865 | 2.38", "5.0 | 11.9 | 21.9 | 2.0 | -0.5 | -2.4 | 1.885 | 2.14", "7.5 | 17.9 | 49.5 | 3.0 | -0.7 | -3.5 | 1.908 | 1.84", "10.0 | 23.8 | 88.1 | 4.1 | -0.8 | -4.6 | 1.937 | 1.52", "12.5 | 29.4 | 136.7 | 5.1 | -1.0 | -5.7 | 1.966 | 1.16", "15.0 | 34.5 | 194.5 | 6.2 | -1.0 | -6.7 | 1.999 | 0.78", "17.5 | 38.7 | 259.6 | 7.3 | -1.0 | -7.7 | 2.041 | 0.44", "20.0 | 41.7 | 330.5 | 8.4 | -1.0 | -8.7 | 2.092 | 0.14", "22.5 | 43.3 | 404.7 | 9.8 | -1.1 | -9.4 | 2.174 | 0.0", "23.1 | 41.2 | 419.3 | 8.7 | -0.8 | -11.1 | 2.192 | 0.0"]}, "tests_of_stability_r2SCAN": {"columns": ["strain_percent", "lowest_phonon", "stiffness_of_the_softest_long_wave_GPa"], "rows": ["20.0 | 2.52 THz at Γ | 29.5"]}, "path_PBEsol_strain_percent_and_stress_GPa": "0.0 0.01; 1.0 2.1; 2.5 5.43; 5.0 11.1; 7.5 16.8; 10.0 22.4; 12.5 27.7; 15.0 32.3; 17.5 35.9; 18.8 35.1", "path_RPBE_strain_percent_and_stress_GPa": "0.0 0.03; 1.0 2.07; 2.5 5.18; 5.0 10.5; 7.5 15.7; 10.0 20.8; 12.5 25.4; 15.0 29.1; 17.5 31.9; 20.0 34.0; 21.2 34.1; 21.9 34.0; 22.5 32.0; 23.1 27.2", "at_the_highest_stress_r2SCAN": {"space_group": "P2_1/m (11)", "stresses_xx_yy_zz_yz_xz_xy_GPa_tension_positive": [0.06, -0.01, 43.3, -0.06, 0.0, 0.0], "bonds_in_the_cell_with_their_lengths_unstrained_and_here_ang": ["2 Ge–N: 1.85 to 2.17", "2 Ge–N: 1.84 to 2.05", "2 Ge–N: 1.85 to 2.01", "2 Ge–N: 1.85 to 2.00", "4 Ge–N: 1.84 to 1.91", "4 Ge–N: 1.84 to 1.89", "8 Ge–N: 1.84 to 1.85"], "structure": {"cell_ang": [[0.0, 3.652, 8.545], [0.0, -7.304, 0.006], [3.053, 0.0, 0.0]], "atoms_ang": ["Ge 0.763 -5.117 1.518", "Ge 0.763 -1.941 1.796", "Ge 0.763 -3.944 4.699", "Ge 2.290 1.465 7.033", "Ge 2.290 -1.711 6.755", "Ge 2.290 0.292 3.852", "N 0.763 1.131 3.224", "N 0.763 1.570 8.171", "N 0.763 -2.576 6.158", "N 2.290 -4.783 5.327", "N 2.290 -5.222 0.380", "N 2.290 -1.076 2.394", "N 0.763 -3.620 2.675", "N 2.290 -0.032 5.876"]}}, "gaps_there_on_HSE06's_mesh_eV": {"HSE06": 0.71, "r2SCAN": 0.0}, "run_times": ["r²SCAN relaxation of the crystal, in VASP (14 atoms): 576 s on 32 vCPUs (AMD EPYC).", "r²SCAN relaxations along the path, in VASP, 4 runs (14 atoms): 690 to 1,811 s each on 32 vCPUs (AMD EPYC, Intel Xeon).", "r²SCAN single point at the peak, and a trial of moments, in VASP (14 atoms): 237 s on 32 vCPUs (AMD EPYC).", "HSE06 single point at the peak, in VASP (14 atoms): 1,393 s on 32 vCPUs (AMD EPYC).", "r²SCAN single point at the peak, in VASP (14 atoms): 52 s on 32 vCPUs (AMD EPYC).", "r²SCAN phonons and stiffness of the unstrained crystal, in VASP (28 atoms): 2,872 s on 32 vCPUs (AMD EPYC).", "r²SCAN phonons and stiffness of the strained crystal, in VASP (28 atoms): 6,135 s on 32 vCPUs (AMD EPYC).", "PBEsol relaxation of the crystal, in VASP (14 atoms): 115 s on 32 vCPUs (AMD EPYC).", "PBEsol relaxations along the path, in VASP, 2 runs (14 atoms): 236 to 1,327 s each on 32 vCPUs (Intel Xeon).", "RPBE relaxation of the crystal, in VASP (14 atoms): 133 s on 32 vCPUs (AMD EPYC).", "RPBE relaxations along the path, in VASP, 3 runs (14 atoms): 207 to 1,421 s each on 32 vCPUs (AMD EPYC)."]}